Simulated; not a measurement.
{"subject": "The ideal tensile strength of the Σ11 (113)[1-10] symmetric tilt boundary of Ir (fcc)", "series": ["Tensile strength of grain boundaries in Ir (fcc): symmetric tilt about [1-10]", "Tensile strength of grain boundaries in Ir (fcc): symmetric tilt about [11-2]", "Tensile strength of grain boundaries in Ir (fcc): the misorientation of the (113) twin, on other planes through [1-10]", "Tensile strength of the Σ11 (113)[1-10] symmetric tilt boundary in fcc crystals"], "method": "Plane-wave PAW DFT in VASP 6.6.1 (our patched build, which its runs name), at 0 K, without vibrations or spin–orbit coupling. A periodic bicrystal is stretched along its boundaries' normal, with its width held at the bulk's and no shear strain, and its atoms are relaxed at each step. The strength is the highest normal stress on that path. r²SCAN, PBEsol and RPBE each have a path of their own, on their own lattice and with their own random shaking. The cell is too small for a crack or a dislocation to start locally, so this is an ideal strength, far above a real one. The cell has 22 sites, is 2.7 Å across at its narrowest, and has two equivalent boundaries about 13 Å apart. Their starting form was proposed by a search on potentials, relaxed by DFT in our DFT code, and scaled to VASP's lattice. Strains count from that clean cell's height. The steps are of 3% strain, until the stress has fallen by a fifth, or for three steps after its highest. A bicrystal goes on past such a fall while it has slid more than it has opened, and for up to six steps after its highest while its stress is rising again. Two more, of 1.5% and 0.75%, then start from the highest point so far, and from any earlier peak that it fell a fifth from. Each step's start is shaken by 0.02 Å, and relaxed without symmetry, by an optimiser of ours, to 0.008 eV/Å, or until its stress is 30% under the highest. So a stress that is marked as not fully relaxed shows only where we stopped, and might have fallen to nothing. No test for saddles follows, and the highest point usually lies slightly past an instability. The perfect crystal is stretched along the same direction, but unshaken and in its smallest cell, so no slip or longer wave can lower its strength. The datasets are Ir, the cutoff is 450 eV, and the Gaussian smearing is 0.15 eV. The bicrystal's mesh is 11×6×1. Stresses are corrected for the basis's own (Pulay) stress, which was found from the bulk's energies, and is +0.1 GPa in r²SCAN. The k-points that are listed for the lattice's runs are counted before the crystal's symmetry reduced them. The paths have no spin. r²SCAN's highest point is also solved from a start with parallel moments on its transition metals, though a rough first run in PBEsol can remove weak ones.", "known_errors": "In our tests, other shaking and a finer k-mesh changed 15 strengths of six boundaries by a median 2%, but one by over 10% (Cu with Bi), and moved Cu's stresses before the peak by up to 9% of its strength, and Al's by about 5%. Merely rerunning an Ir boundary that rearranges changed its strength by up to 12%. Doubling the cell's narrow side lowered the strength of Mo's Σ5 (310) by 11%, and made the Σ3 (111) of Mo and W give way sooner too, but didn't change that of NiAl's Σ5 (310). A second code, our DFT code, with the unstretched cell's height and shear relaxed, gave seven r²SCAN strengths from 5% lower to 0.5% higher. ", "lab_check": "Ideal strengths of grain boundaries have no lab check, as real ones fail from flaws at far lower stresses.", "doubts": ["Some of these results are doubtful; see the notes after them."], "the_perfect_crystal": {"strain_percent_and_stress_GPa": {"r²SCAN": [[0.0, 0.1], [3.0, 17.9], [6.0, 31.2], [9.0, 40.7], [12.0, 47.1], [15.0, 50.7], [18.0, 51.9], [18.75, 51.9], [19.5, 51.8], [21.0, 51.6], [24.0, 50.6], [27.0, 49.0]], "PBEsol": [[0.0, 0.2], [3.0, 18.5], [6.0, 32.2], [9.0, 42.0], [12.0, 48.7], [15.0, 52.4], [18.0, 53.6], [19.5, 53.7], [20.25, 53.7], [21.0, 53.6], [24.0, 52.8], [27.0, 51.6]], "RPBE": [[0.0, 0.1], [3.0, 15.9], [6.0, 27.6], [9.0, 35.9], [12.0, 41.4], [15.0, 44.3], [18.0, 45.2], [18.75, 45.3], [19.5, 45.2], [21.0, 45.0], [24.0, 44.1], [27.0, 42.9]]}, "strength_GPa": {"r²SCAN": 51.9, "PBEsol": 53.7, "RPBE": 45.3}, "r²SCAN_at_the_highest_stress": {"mean_sideways_stress_GPa": 26.3, "shear_stress_on_the_plane_GPa": 0.2}}, "the_boundary": {"strain_percent_and_stress_GPa": {"r²SCAN": [[0.0, 0.3], [3.0, 17.4], [6.0, 30.0], [7.5, 34.7], [8.25, 36.6], [9.0, 19.8, "not fully relaxed"], [12.0, 23.2], [15.0, 31.1], [18.0, 36.5], [21.0, 39.1], [21.75, 26.7, "not fully relaxed"], [22.5, 24.4, "not fully relaxed"], [24.0, 30.6], [27.0, 22.5, "not fully relaxed"], [30.0, 22.3, "not fully relaxed"]], "PBEsol": [[0.0, 0.4], [3.0, 18.0], [6.0, 31.1], [9.0, 40.0], [9.75, 27.7, "not fully relaxed"], [10.5, 27.4, "not fully relaxed"], [12.0, 21.6, "not fully relaxed"], [15.0, 27.9, "not fully relaxed"], [18.0, 28.8], [21.0, 24.7, "not fully relaxed"]], "RPBE": [[0.0, 0.4], [3.0, 15.5], [6.0, 26.6], [9.0, 33.6], [9.75, 23.4, "not fully relaxed"], [10.5, 18.5, "not fully relaxed"], [12.0, 21.8, "not fully relaxed"]]}, "last_stress_before_it_first_gave_way_GPa": {"r²SCAN": 36.6}, "strength_GPa": {"r²SCAN": 39.1, "PBEsol": 40.0, "RPBE": 33.6}, "r²SCAN_at_the_highest_stress": {"mean_sideways_stress_GPa": 19.0, "shear_stress_on_the_plane_GPa": 0.0}, "r²SCAN_structures": {"most_stretched_bond": {"atoms": "Ir–Ir", "length_A": {"at_0_percent": 2.8, "at_the_highest_stress": 5.13}, "its_nearer_atom_from_a_boundary_A": 0.0}, "roomiest_hole": {"at_0_percent": {"radius_to_the_nearest_nucleus_A": 2.0, "that_atom's_first_distance_from_a_boundary_A": 0}, "at_the_highest_stress": {"radius_to_the_nearest_nucleus_A": 2.6, "that_atom's_first_distance_from_a_boundary_A": 1}, "at_30_percent_not_fully_relaxed": {"radius_to_the_nearest_nucleus_A": 3.2, "that_atom's_first_distance_from_a_boundary_A": 1}}, "largest_sideways_slip_between_neighbours_A": {"at_the_highest_stress": 2.2, "at_30_percent_not_fully_relaxed": 4.0}}}, "result": {"strength_GPa": {"r²SCAN": 39.1, "PBEsol": 40.0, "RPBE": 33.6}, "change_from_the_perfect_crystal_percent": {"r²SCAN": -24.6, "PBEsol": -25.4, "RPBE": -25.8}, "agreement": "The methods span 16% of the highest strength. In r²SCAN, PBEsol and RPBE it's weaker than the perfect crystal. In r²SCAN a boundary rearranged before its highest stress, so that comparison is less sure."}, "structure": {"about": "The bicrystal at its highest stress, relaxed in r²SCAN, in Cartesian Å. Its boundaries began near 0.5 and 0.0 of its height.", "cell": [[2.724, 0.0, 0.0], [1.362, 4.518, 0.0], [0.0, 0.0, 31.237]], "atoms": ["Ir 0.68 1.03 -0.50", "Ir 2.04 1.02 1.93", "Ir 2.04 3.66 3.54", "Ir 0.67 1.57 4.47", "Ir 3.40 4.07 5.98", "Ir 2.04 2.06 7.32", "Ir 2.04 4.50 8.52", "Ir 0.67 2.42 9.72", "Ir 3.40 4.93 11.06", "Ir 2.03 2.91 12.56", "Ir 2.04 5.33 13.50", "Ir 3.40 3.48 15.12", "Ir 2.04 3.49 17.55", "Ir 2.04 0.84 19.16", "Ir 3.40 2.93 20.11", "Ir 0.68 0.43 21.60", "Ir 2.04 2.45 22.93", "Ir 2.04 0.01 24.14", "Ir 3.41 2.09 25.34", "Ir 0.68 -0.42 26.67", "Ir 2.05 1.60 28.17", "Ir 2.04 -0.82 29.11"]}, "notes_on_the_results": {"doubts": ["In r²SCAN, the boundary has a step that didn't converge, so its highest stress is less sure.", "In r²SCAN, the boundary gave way in part before its highest stress, so that is a rearranged structure's, and may depend much on the steps and the shaking."]}, "run_times": ["r²SCAN stresses of the perfect crystal, for its lattice, in VASP (1 atoms): 82 s on 16 vCPUs (Intel Xeon).", "PBEsol stresses of the perfect crystal, for its lattice, in VASP (1 atoms): 51 s on 16 vCPUs (AMD EPYC).", "RPBE stresses of the perfect crystal, for its lattice, in VASP (1 atoms): 42 s on 16 vCPUs (AMD EPYC).", "r²SCAN relaxation in VASP, 15 runs (22 atoms): 341 to 3,761 s each on 32 vCPUs (AMD EPYC, Intel Xeon).", "r²SCAN single point from other starting moments in VASP (22 atoms): 584 s on 32 vCPUs (AMD EPYC).", "PBEsol relaxation in VASP, 10 runs (22 atoms): 157 to 745 s each on 32 vCPUs (AMD EPYC, Intel Xeon).", "RPBE relaxation in VASP, 7 runs (22 atoms): 233 to 502 s each on 32 vCPUs (AMD EPYC, Intel Xeon).", "r²SCAN relaxation in VASP, 12 runs (1 atoms): 70 to 174 s each on 16 vCPUs (AMD EPYC, Intel Xeon).", "r²SCAN single point from other starting moments in VASP (1 atoms): 298 s on 16 vCPUs (AMD EPYC).", "PBEsol relaxation in VASP, 12 runs (1 atoms): 28 to 51 s each on 16 vCPUs (AMD EPYC, Intel Xeon).", "RPBE relaxation in VASP, 12 runs (1 atoms): 28 to 52 s each on 16 vCPUs (AMD EPYC, Intel Xeon)."]}